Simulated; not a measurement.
{"series": "Adsorption of ammonia and the methylamines on amorphous SiO₂ with 2.1 OSiMe₃ and 2.1 OH per nm²", "what_changes": "the number of methyl groups", "about": "These values are gathered from the members' own records, and the series may have further members that aren't given here. A pair of members is compared in the methods that have both. The methods disagree on it if two put it in opposite orders, each by more than any stated margin, and it's otherwise too close to tell if one is within that margin. Signs are counted likewise. A percentage is null where the mean size is within the margin. Agreement between methods doesn't show that they're right.", "quantities": [{"quantity": "adsorption energy, in eV", "methods_and_checks": ["Plane-wave PAW DFT, with one adsorbate in a periodic slab's cell. A learned potential proposed the poses, r²SCAN+rVV10 relaxed the best, and the other functionals took its lowest structure, which they relaxed again on metals and left as it was elsewhere, so another form may be lower in them. Each value is for the lowest structure found in which the adsorbate stays whole, counted from the clean slab and the free adsorbate, and is negative for binding. A member that reacted in every start, or in effect in its lowest structure, is missing. Reactions weren't searched for and no barrier was calculated, so a member with no remark on a lower product may be only metastable too. Members can also differ in their cell, as each one's coverage shows, and unlike surfaces in their slab's thickness and in how fully they're ended."], "members": [{"member": "NH3", "note": "0.7 per nm²; hydrogen-bonded, reaching below the outermost atoms; counted from a metastable form of the clean slab; its class is unchecked against measurements; its own record has a doubt", "r²SCAN+rVV10": -0.69, "rev-vdW-DF2": -0.6, "RPBE-D3": -0.6, "HSE06-D3": -0.64, "ωB97M-V": -0.66}, {"member": "HNMe2", "note": "0.7 per nm²; hydrogen-bonded, reaching below the outermost atoms; counted from a metastable form of the clean slab; its class is unchecked against measurements; its own record has a doubt", "r²SCAN+rVV10": -0.9, "rev-vdW-DF2": -0.83, "RPBE-D3": -0.83, "HSE06-D3": -0.86, "ωB97M-V": -0.88}, {"member": "NMe3", "note": "0.7 per nm²; no bond to the surface, reaching below the outermost atoms; counted from a metastable form of the clean slab; its class is unchecked against measurements", "r²SCAN+rVV10": -0.43, "rev-vdW-DF2": -0.36, "RPBE-D3": -0.39, "HSE06-D3": -0.43, "ωB97M-V": -0.48}], "agreement": {"margin": 0.05, "all methods": {"on_each_member's_sign": {"agree": 3, "disagree": 0}, "on_each_pair's_order": {"agree": 3, "disagree": 0}}, "rev-vdW-DF2 against r²SCAN+rVV10": {"on_each_member's_sign": {"agree": 3, "disagree": 0}, "on_each_pair's_order": {"agree": 3, "disagree": 0}, "mean_difference": 0.0767, "mean_absolute_difference_as_percent_of_the_mean_size": 11.4, "mean_absolute_difference_in_changes_between_members_as_percent_of_their_mean_size": 4.3}, "RPBE-D3 against r²SCAN+rVV10": {"on_each_member's_sign": {"agree": 3, "disagree": 0}, "on_each_pair's_order": {"agree": 3, "disagree": 0}, "mean_difference": 0.0667, "mean_absolute_difference_as_percent_of_the_mean_size": 9.9, "mean_absolute_difference_in_changes_between_members_as_percent_of_their_mean_size": 10.6}, "HSE06-D3 against r²SCAN+rVV10": {"on_each_member's_sign": {"agree": 3, "disagree": 0}, "on_each_pair's_order": {"agree": 3, "disagree": 0}, "mean_difference": 0.03, "mean_absolute_difference_as_percent_of_the_mean_size": 4.5, "mean_absolute_difference_in_changes_between_members_as_percent_of_their_mean_size": 10.6}, "ωB97M-V against r²SCAN+rVV10": {"on_each_member's_sign": {"agree": 3, "disagree": 0}, "on_each_pair's_order": {"agree": 3, "disagree": 0}, "mean_difference": 0.0, "mean_absolute_difference_as_percent_of_the_mean_size": 5.0, "mean_absolute_difference_in_changes_between_members_as_percent_of_their_mean_size": 17.0}}}]}